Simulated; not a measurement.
{"formula": "Zn4OF6", "space_group": "P4_2/nmc", "property": "phonon spectrum", "method": {"name": "harmonic phonons by finite displacements in r²SCAN", "program": "Our DFT code for the forces and phonopy 4.13 for the interpolation, with our own scripts for the force constants and sums", "known_error": "In our tests of r²SCAN, 11 of 136 crystals with a measured structure had an imaginary mode, and in 7 crystals whose lowest mode was at 20i to 73i cm⁻¹, VASP's lay within 9 cm⁻¹ of it."}, "notes": ["The force constants are from frozen waves at 6 distinct wavevectors, on a superlattice that is at least 10 Å across.", "The LO–TO splitting is from Born charges and ε∞ found by perturbation theory in our DFT code with r²SCAN.", "The optical frequencies at Γ are without the shift of the longitudinal modes.", "The zone's boundary is listed only where a wave doubles the cell.", "The dispersion's lines are in the reciprocal axes of the conventional cell, and run from Γ up to the wave that doubles the primitive cell. A point with * is interpolated, which is least sure for the lowest branches, and can make a real mode imaginary. At ζ = 0 the longitudinal modes have their shift for that direction.", "A negative frequency is an imaginary one.", "The remaining notes are on the crystal's structure and ground state.", "The gap of a halide in r²SCAN is typically 25 to 35% too narrow, by our tests."], "caution": "Some of these results are doubtful; see the notes after them.", "values": {"has_imaginary_modes": true, "most_imaginary_frequency_cm-1": -75, "most_imaginary_at": "M", "highest_frequency_cm-1": 611, "optical_frequencies_at_gamma_cm-1": [-5, -5, 43, 43, 48, 98, 100, 102, 102, 104, 106, 109, 124, 124, 140, 146, 146, 149, 158, 158, 161, 167, 185, 185, 185, 187, 187, 197, 199, 206, 206, 223, 223, 223, 240, 256, 265, 265, 267, 281, 297, 311, 311, 312, 346, 356, 374, 374, 376, 390, 391, 435, 450, 488, 496, 532, 532, 547, 547, 560, 560, 560, 560], "highest_longitudinal_frequency_at_gamma_cm-1": 611, "frequencies_at_zone_boundary_cm-1": {"M": [-75, -75, 49, 49, 82, 82, 88, 88, 95, 95, 96, 96, 115, 115, 117, 117, 122, 122, 136, 136, 151, 151, 171, 171, 178, 178, 179, 179, 184, 184, 216, 216, 219, 219, 249, 249, 255, 255, 260, 260, 271, 271, 288, 288, 289, 289, 318, 318, 370, 370, 374, 374, 397, 397, 435, 435, 483, 483, 545, 545, 559, 559, 561, 561, 584, 584], "A": [-52, -52, 43, 43, 78, 78, 78, 78, 95, 95, 123, 123, 133, 133, 136, 136, 142, 142, 142, 142, 186, 186, 187, 187, 187, 187, 199, 199, 199, 199, 199, 199, 209, 209, 216, 216, 253, 253, 253, 253, 273, 273, 313, 313, 337, 337, 357, 357, 357, 357, 364, 364, 384, 384, 384, 384, 489, 489, 536, 536, 556, 556, 556, 556, 573, 573], "Z": [-46, -46, 44, 44, 84, 84, 85, 85, 96, 96, 103, 103, 107, 107, 116, 116, 154, 154, 157, 157, 164, 164, 175, 175, 192, 192, 193, 193, 199, 199, 205, 205, 219, 219, 232, 232, 260, 260, 269, 269, 270, 270, 279, 279, 330, 330, 337, 337, 340, 340, 355, 355, 404, 404, 433, 433, 515, 515, 534, 534, 539, 539, 557, 557, 560, 560], "X": [-32, -32, 57, 57, 69, 69, 86, 86, 86, 86, 97, 97, 98, 98, 114, 114, 135, 135, 143, 143, 153, 153, 166, 166, 167, 167, 177, 177, 192, 192, 217, 217, 227, 227, 232, 232, 251, 251, 252, 252, 258, 258, 305, 305, 310, 310, 316, 316, 376, 376, 377, 377, 395, 395, 439, 439, 488, 488, 539, 539, 552, 552, 559, 559, 585, 585], "R": [-26, -26, 62, 62, 72, 72, 79, 79, 92, 92, 110, 110, 127, 127, 127, 127, 137, 137, 154, 154, 160, 160, 180, 180, 187, 187, 196, 196, 201, 201, 205, 205, 223, 223, 244, 244, 253, 253, 267, 267, 269, 269, 282, 282, 317, 317, 351, 351, 354, 354, 378, 378, 386, 386, 404, 404, 496, 496, 536, 536, 555, 555, 558, 558, 563, 563]}, "dispersion_cm-1": {"(ζ, 0, 0)": {"ζ = 0": [-5, -5, 0, 0, 0, 43, 48, 78, 98, 100, 102, 104, 106, 109, 121, 124, 124, 140, 146, 149, 149, 158, 158, 161, 167, 185, 185, 187, 187, 196, 197, 199, 206, 206, 223, 223, 240, 256, 265, 265, 267, 279, 281, 297, 311, 312, 346, 356, 374, 374, 376, 376, 390, 391, 435, 450, 488, 496, 532, 532, 547, 547, 560, 560, 560, 611], "ζ = 1/4*": [-16, -7, 25, 47, 54, 57, 64, 78, 90, 92, 100, 101, 103, 110, 118, 123, 123, 133, 138, 142, 152, 161, 162, 171, 172, 175, 180, 182, 184, 196, 207, 213, 214, 217, 222, 231, 242, 251, 261, 261, 262, 275, 287, 297, 310, 312, 334, 342, 372, 376, 377, 377, 391, 395, 435, 446, 486, 493, 534, 540, 545, 556, 560, 560, 563, 604], "ζ = 11/24*": [-33, -31, 52, 62, 68, 70, 83, 84, 87, 87, 97, 98, 99, 99, 112, 116, 134, 137, 137, 148, 151, 155, 165, 166, 167, 169, 176, 179, 191, 193, 215, 218, 226, 227, 230, 234, 249, 250, 252, 254, 256, 260, 302, 307, 310, 311, 315, 320, 375, 377, 377, 377, 394, 395, 438, 440, 487, 488, 538, 540, 550, 554, 559, 559, 581, 589], "ζ = 1/2": [-32, -32, 57, 57, 69, 69, 86, 86, 86, 86, 97, 97, 98, 98, 114, 114, 135, 135, 143, 143, 153, 153, 166, 166, 167, 167, 177, 177, 192, 192, 217, 217, 227, 227, 232, 232, 251, 251, 252, 252, 258, 258, 305, 305, 310, 310, 316, 316, 376, 376, 377, 377, 395, 395, 439, 439, 488, 488, 539, 539, 552, 552, 559, 559, 585, 585]}, "(ζ, ζ, 0)": {"ζ = 0": [-5, -5, 0, 0, 0, 43, 48, 78, 98, 100, 102, 104, 106, 109, 121, 124, 124, 140, 146, 149, 149, 158, 158, 161, 167, 185, 185, 187, 187, 196, 197, 199, 206, 206, 223, 223, 240, 256, 265, 265, 267, 279, 281, 297, 311, 312, 346, 356, 374, 374, 376, 376, 390, 391, 435, 450, 488, 496, 532, 532, 547, 547, 560, 560, 560, 611], "ζ = 1/4*": [-43, -39, 43, 47, 63, 67, 81, 82, 91, 94, 95, 97, 106, 108, 109, 116, 131, 133, 136, 144, 151, 153, 159, 173, 178, 180, 180, 184, 184, 188, 209, 213, 216, 218, 222, 237, 242, 259, 260, 260, 262, 276, 292, 297, 301, 306, 331, 333, 359, 375, 376, 390, 392, 392, 435, 441, 484, 490, 539, 543, 550, 555, 556, 560, 570, 602], "ζ = 1/2": [-75, -75, 49, 49, 82, 82, 88, 88, 95, 95, 96, 96, 115, 115, 117, 117, 122, 122, 136, 136, 151, 151, 171, 171, 178, 178, 179, 179, 184, 184, 216, 216, 219, 219, 249, 249, 255, 255, 260, 260, 271, 271, 288, 288, 289, 289, 318, 318, 370, 370, 374, 374, 397, 397, 435, 435, 483, 483, 545, 545, 559, 559, 561, 561, 584, 584]}, "(0, 0, ζ)": {"ζ = 0": [-5, -5, 0, 0, 0, 43, 43, 48, 98, 100, 102, 102, 104, 109, 124, 124, 137, 140, 146, 146, 149, 158, 158, 161, 185, 185, 185, 187, 187, 197, 199, 206, 206, 223, 223, 223, 231, 240, 256, 265, 265, 267, 281, 311, 311, 312, 333, 346, 356, 374, 374, 376, 391, 435, 443, 450, 496, 530, 532, 532, 547, 547, 560, 560, 560, 560], "ζ = 1/4*": [-43, -43, 41, 41, 69, 77, 77, 85, 91, 91, 94, 98, 121, 121, 121, 123, 132, 132, 140, 158, 158, 176, 178, 179, 179, 179, 181, 187, 194, 194, 204, 209, 209, 227, 236, 245, 245, 245, 247, 250, 267, 267, 276, 315, 316, 316, 319, 330, 361, 361, 366, 375, 400, 419, 439, 441, 502, 526, 533, 533, 543, 543, 558, 558, 560, 560], "ζ = 5/12*": [-46, -46, 46, 46, 81, 82, 82, 88, 94, 100, 100, 100, 112, 112, 117, 117, 146, 148, 150, 157, 157, 175, 176, 179, 189, 189, 193, 195, 199, 199, 206, 206, 212, 225, 230, 235, 255, 258, 258, 269, 269, 275, 279, 286, 325, 325, 332, 339, 343, 343, 350, 374, 395, 411, 434, 434, 511, 519, 534, 534, 540, 540, 558, 558, 560, 560], "ζ = 1/2": [-46, -46, 44, 44, 84, 84, 85, 85, 96, 96, 103, 103, 107, 107, 116, 116, 154, 154, 157, 157, 164, 164, 175, 175, 192, 192, 193, 193, 199, 199, 205, 205, 219, 219, 232, 232, 260, 260, 269, 269, 270, 270, 279, 279, 330, 330, 337, 337, 340, 340, 355, 355, 404, 404, 433, 433, 515, 515, 534, 534, 539, 539, 557, 557, 560, 560]}}, "density_of_states": {"bin_width_cm-1": 40, "percent_of_modes": [1, 7, 11, 10, 13, 9, 10, 5, 4, 8, 3, 0, 3, 8, 4, 0], "percent_imaginary": 2.6}, "mean_frequency_cm-1": null, "zero_point_energy_meV_per_atom": null, "vibrational_entropy_J_per_K_mol_atoms": null, "isochoric_heat_capacity_J_per_K_mol_atoms": null}, "structure": {"origin_choice": 2, "cell": {"a": 6.864, "c": 5.067}, "sites": [["Zn", "8g", 0.25, 0.5067, 0.0523], ["O", "2a", 0.75, 0.25, 0.75], ["F", "4d", 0.25, 0.25, 0.3989], ["F", "8f", 0.5427, 0.4573, 0.25]], "relaxed_in": "r²SCAN", "starting_structure": "a guess, made by putting other elements into another crystal's structure, and relaxing or resizing it with learned potentials"}, "ground_state": {"method": "r²SCAN", "program": "our DFT code", "energy_above_hull_meV_per_atom": 41, "magnetic_order": "none"}, "notes_on_the_results": {"notes": ["There are imaginary modes at 6 of the 6 wavevectors that were calculated. The lowest calculated mode is 75i cm⁻¹ at M. It has 84% of its kinetic energy on F and 15% on Zn. F moves furthest. So the crystal would distort at 0 K, unless zero-point motion prevents it. Heat can make such a structure stable, which harmonic phonons can't show.", "The sums over the modes don't count as values, since they need every mode to be real. With every imaginary mode, which is 2.6% of all, taken as a real one of the same size, the sums over the zone give a mean frequency of 258 cm⁻¹, a zero-point energy of 47.9 meV per atom, and at 298 K an entropy of 27.0 and a heat capacity of 21.4 J/(K·mol of atoms). The lowest gap in the spectrum runs from 450 to 483 cm⁻¹.", "The remaining notes are on the crystal's structure and ground state.", "Learned potentials relaxed some other structures of this formula and put them higher, and DFT didn't calculate them, so one may still be lower."]}, "run_times": {"this_property": ["Our DFT code, r²SCAN single point (22 atoms, 64 k-points): 14 s on 4 vCPUs (AMD EPYC).", "Our DFT code, r²SCAN single point, 48 runs: from 8 s (22 atoms, 64 k-points) to 23 s (44 atoms, 32 k-points) on 16 vCPUs (AMD EPYC), summing to 13 min.", "Our DFT code, r²SCAN DFPT permittivity and Born charges with their ground state (22 atoms, 48 k-points, further k-points of its own for the field's response): 21 s on 16 vCPUs (AMD EPYC).", "phonopy, phonon spectrum and thermal properties from given force constants (22 atoms): 4 s on 4 vCPUs (AMD EPYC).", "phonopy, phonon density of states from given force constants (22 atoms): 2 s on 4 vCPUs (AMD EPYC).", "phonopy, phonon dispersion from given force constants (22 atoms): 2 s on 4 vCPUs (AMD EPYC).", "Together these used 3.5 vCPU-hours."]}}